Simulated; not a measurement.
{"formula": "RbICl6", "space_group": "C2/c", "property": "band gap", "method": {"name": "HSE06, without phonons or spin–orbit coupling, but for the values that name the coupling", "program": "dft", "known_error": "In our tests on 150 semiconductors to which it gave 1 to 4 eV, HSE06 missed the measured gap by 0.3 eV on average, and was up to about 1 eV too narrow in ionic ones."}, "notes": ["The change that spin–orbit coupling makes to the gap is from HSE06 made self-consistent with it.", "In our tests on 16 gaps under 4 eV, HSE06 with the coupling was 0.2 eV narrower than measured on average, and it can be 1 eV narrower in an ionic crystal.", "Coordinates of k are in the reciprocal axes of the conventional cell."], "caution": "The crystal's structure or ground state is in some doubt; see the notes after the results.", "structure": {"cell": {"a": 12.099, "b": 6.262, "c": 12.121, "beta": 100.91}, "sites": [["Rb", "4e", 0, 0.0928, 0.25], ["I", "4c", 0.25, 0.25, 0], ["Cl", "8f", 0.0717, 0.3985, 0.8877], ["Cl", "8f", 0.1433, 0.075, 0.5348], ["Cl", "8f", 0.2096, 0.4169, 0.175]], "relaxed_in": "r²SCAN+rVV10", "starting_structure": "a guess, made by putting other elements into another crystal's structure, and relaxing or resizing it with learned potentials"}, "values": {"band_gap_eV": 2.87, "gap_type": "indirect", "valence_top_at": "zone-boundary point k = (1, 0, 0)", "conduction_bottom_at": "Γ", "least_direct_gap_eV": 3.03, "least_direct_gap_at": "zone-boundary point k = (1, 0, 0)", "band_gap_with_spin_orbit_eV": 2.56, "least_direct_gap_with_spin_orbit_eV": 2.7}, "ground_state": {"method": "r²SCAN+rVV10", "program": "dft", "energy_above_hull_meV_per_atom": 0, "band_gap_eV": 2.38, "band_gap_with_spin_orbit_eV": 2.1, "magnetic_order": "none"}, "notes_on_the_results": {"notes": ["The remaining notes are on the crystal's structure and ground state.", "Learned potentials relaxed some other structures of this formula and put them higher, and DFT didn't calculate them, so one may still be lower."]}, "run_times": {"this_property": ["HSE06 single point with band energies, 2 runs (16 atoms): 25 s (15 k-points, bands at 1 k-point) and 46 s (24 k-points, bands at 3 k-points) on 16 vCPUs (Intel Xeon).", "HSE06+SOC single point with band energies (16 atoms, 15 k-points, bands at 1 k-point): 70 s on 32 vCPUs (Intel Xeon).", "Together these used 56 vCPU-minutes."]}}